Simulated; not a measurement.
{"property": "nucleation of a metal on a surface: a small cluster", "metal": "W", "atoms": 2, "substrate": "Si(100)-(2×1), with one NH₂ and one H on each dimer, and every NH₂ on the same side of the row", "series": ["W clusters on Si(100)-(2×1), with one NH₂ and one H on each dimer, and every NH₂ on the same side of the row, by the number of atoms", "Clusters of 2 atoms on Si(100)-(2×1), with one NH₂ and one H on each dimer, and every NH₂ on the same side of the row, by the metal", "Clusters of 2 W atoms, by the substrate"], "slab": "The slab was cut from the bulk crystal, with 7 atomic layers and an H-capped back. The lowest 2 layers and their H are held. The top's arrangement is the lowest in DFT of several that annealing with the learned potential PET-MAD-S proposed. Its cell has 88 atoms.", "method": "Plane-wave PAW DFT, with a dipole correction, a 2×2 k-mesh shifted off Γ and 0.03 eV of Gaussian smearing, from which the energies are extrapolated to none. r²SCAN+rVV10 (cutoff 510 eV) chose the structures. PBEsol (510 eV) and rev-vdW-DF2 (510 eV) relaxed those again wherever they give a value, with no wider search. All are on r²SCAN+rVV10's lattice. HSE06+D3(BJ) (510 eV) gives single points on r²SCAN+rVV10's structures. In the DFT code each final energy had a search for lower electronic states with collinear spins, which doesn't try every magnetic order. There is no spin–orbit, zero-point or thermal term, and no vibrations were calculated. The free atom is in each method's lowest state, which needn't be the real atom's.", "search": "The learned potentials PET-MAD-S v1.6.0 and PET-OMat-S v1.0.0 (with D3) and a third one relaxed 486 random, grown and altered starts, some of them as deep as the lone adatom, and any that split or came within 4.3 Å of its periodic image was dropped. r²SCAN+rVV10 at 450 eV on a 1×1 k-mesh shifted off Γ began to relax 20 of their low structures, and went on with 6, of which 2 had the full settings. A potential also chose some of the relaxations' steps, but every structure here ends on DFT's own forces (at most 0.06 eV/Å, or 0.08 in the other relaxed methods).", "definitions": "On the learned potentials most of this metal's clusters break bonds of this surface, so flat and heaped ones aren't compared. The energies are of the lowest structure that was met by relaxing clusters onto the surface, and include any reaction, so the binding against free atoms is only a lower bound. A positive binding is a gain.", "known_errors": "This method missed our own marks against measurements. In r²SCAN+rVV10, dimers' binding on metals had a median error of 47% (0.09 eV; always guessing the measured median gives 34%), too strong in 6 of 14, with the right sign in 10 of 11 changes over 0.1 eV. Lone atoms' binding, nearly all on metals, had a median error of 26% (0.53 eV; always guessing the measured median gives 15%), too strong in 21 of 26, with the right sign in 48 of 62 changes over 0.1 eV. Whether the flat cluster of six is the lower gave the observed wetting in 50 of 59 pairs, and wrongly said 'wets' in 9 and 'does not wet' in 0, while guessing that metals alone are wetted gets 50. No nitride, silica or passivated face was among these. A search of twice the effort from another seed, on 5 random pairs of this sort, ended over 0.1 eV lower for 3 of 10 structures and as much higher for 1 (by at most 0.6 eV, or 4% of that one's binding against free atoms).", "doubts": ["Some of these results are doubtful; see the notes after them."], "energies_eV": {"energy per atom over the bulk metal": {"r²SCAN+rVV10": 3.02, "PBEsol": 2.51, "rev-vdW-DF2": 2.81}, "binding per atom, against free atoms": {"r²SCAN+rVV10": 5.33, "PBEsol": 6.63, "rev-vdW-DF2": 5.92, "HSE06+D3(BJ)": 5.36}}, "structures_in_r²SCAN+rVV10": {"surface_cell_ang": [[10.87, 0.0], [0.0, 10.87]], "lowest": {"shape": "a line", "distances_between_neighbours_ang": [2.44], "each_atom's_nearest_in_the_slab_ang": ["N 2.49, Si 2.55, Si 2.55, Si 2.64, Si 2.65, Si 2.73", "Si 2.49, Si 2.53, Si 2.53, Si 2.61, Si 2.66, Si 2.67"], "heights_over_the_clean_slab's_highest_atom_but_H_ang": [-2.44, -4.17], "slab_bonds_parted": {"Si–Si": 2}, "largest_move_of_a_slab_atom_but_H_ang": 1.24, "atoms'_Hirshfeld_moments_muB": [0.0, 0.0], "moment_of_the_cell_muB": 0.0, "highest_filled_and_lowest_empty_level_on_the_mesh_from_the_vacuum_eV": [-3.91, -3.2], "binding_within_the_cluster_lifted_off_and_frozen_eV": 3.1, "binding_of_that_frozen_cluster_to_the_slab_eV": 7.56, "distance_to_its_periodic_image_ang": 9.9, "atoms_from_its_middle_ang": ["W 0.60 -0.61 0.87", "W -0.60 0.61 -0.87"], "nearest_slab_atoms_ang": ["Si 0.69 -0.69 -2.55", "N 1.55 -1.74 2.87", "Si 1.92 0.67 -1.03", "Si -0.70 -1.91 -1.04", "Si -1.87 -0.22 1.33", "Si 0.22 1.86 1.36", "Si -2.13 2.13 -2.34", "Si -0.67 3.27 -0.86", "Si -3.27 0.67 -0.87", "Si 2.47 -2.49 1.54", "Si 3.39 -0.65 0.36", "Si 0.68 -3.39 0.27", "Si -0.75 0.74 -3.73", "H 2.01 -1.12 3.52", "H 0.90 -2.35 3.36"]}}, "states_in_HSE06+D3(BJ)": {"lowest": {"moment_of_the_cell_muB": 0.0, "highest_filled_and_lowest_empty_level_on_the_mesh_from_the_vacuum_eV": [-4.06, -3.06]}, "clean slab": {"band_edges_from_the_vacuum_on_a_2x2_mesh_through_Gamma_eV": [-4.75, -3.05]}}, "lone_adatom": {"in_r²SCAN+rVV10": {"each_atom's_nearest_in_the_slab_ang": ["N 2.35, Si 2.45, Si 2.46, Si 2.59"], "heights_over_the_clean_slab's_highest_atom_but_H_ang": [-2.81], "largest_move_of_a_slab_atom_but_H_ang": 1.24, "bader_charge_e": 0.38, "atoms'_Hirshfeld_moments_muB": [0.0], "moment_of_the_cell_muB": 0.0, "highest_filled_and_lowest_empty_level_on_the_mesh_from_the_vacuum_eV": [-3.49, -2.8]}}, "free_atom's_unpaired_electrons": {"r²SCAN+rVV10": 6.0, "PBEsol": 6.0, "rev-vdW-DF2": 6.0, "HSE06+D3(BJ)": 6.0}, "bulk_metal_cohesive_energy_eV": {"r²SCAN+rVV10": 8.35, "PBEsol": 9.14, "rev-vdW-DF2": 8.73}, "clean_slab_in_r²SCAN+rVV10": {"band_edges_from_the_vacuum_on_a_2x2_mesh_through_Gamma_eV": [-4.46, -3.2]}, "notes_on_the_results": {"doubts": ["The lone adatom lies 2.8 Å below the slab's highest atom but H, and so in the surface or a hollow of it.", "Under the lowest cluster, a slab atom over 4.5 Å away moved by 1.6 Å, so its energy may include a change of the surface itself.", "An atom of the lowest cluster lies 4.2 Å below the slab's highest atom but H, and so in the surface or a hollow of it.", "The cluster that the energies use lies wholly beneath the slab's top layer, so they say nothing of how the metal binds to this surface or wets it.", "Where a surface reacts, a wider search often finds a lower lone adatom, and this one has had none. So no binding of a lone adatom, or against one, is given.", "On the learned potentials, bonds of the slab parted under 100% of the clusters of four that were let down on it. Such structures are many, so a lower one may well have been missed, for the lone adatom too."]}, "run_times": ["relaxations with a learned potential, and not DFT, 3 runs (89 to 90 atoms): 16 to 31 s each on one shared H100.", "search for a cluster's structures on the learned potential PET-MAD-S v1.6.0, 2 runs (89 to 90 atoms): 486 to 1,355 s each on 8 vCPUs (AMD EPYC, Intel Xeon).", "search for a cluster's structures on the learned potential PET-OMat-S v1.0.0, 2 runs (89 to 90 atoms): 450 to 725 s each on 8 vCPUs (Intel Xeon).", "r²SCAN+rVV10 points of a first look at a cluster, in the DFT code, 10 runs (89 to 90 atoms): 113 to 339 s each on 8 vCPUs (AMD EPYC, Intel Xeon).", "r²SCAN+rVV10 points of a first look at a cluster (first steps chosen on PET-MAD-S v1.6.0, corrected to them), in the DFT code, 6 runs (89 to 90 atoms): 120 to 503 s each on 8 vCPUs (AMD EPYC, AMD EPYC 9755, Intel Xeon).", "r²SCAN+rVV10 points of a first look at a cluster (first steps chosen on PET-OMat-S v1.0.0, corrected to them), in the DFT code, 4 runs (89 to 90 atoms): 109 to 200 s each on 8 vCPUs (AMD EPYC, AMD EPYC 9755).", "r²SCAN+rVV10 points that relax a cluster, in the DFT code, 4 runs (89 to 90 atoms): 34 to 129 s each on 8 vCPUs (Intel Xeon).", "r²SCAN+rVV10 points that relax a cluster (first steps chosen on PET-MAD-S v1.6.0, corrected to them), in the DFT code, 2 runs (89 to 90 atoms): 64 to 122 s each on 8 vCPUs (AMD EPYC, Intel Xeon).", "r²SCAN+rVV10 points that relax a cluster (first steps chosen on PET-OMat-S v1.0.0, corrected to them), in the DFT code, 2 runs (89 to 90 atoms): 45 to 102 s each on 8 vCPUs (AMD EPYC).", "r²SCAN+rVV10 points that relax a cluster, with the search for lower states, in the DFT code, 2 runs (89 to 90 atoms): 612 to 696 s each on 16 vCPUs (Intel Xeon).", "search for a cluster's structures at the lone adatom's depth, on the learned potential PET-MAD-S v1.6.0, 3 runs (90 atoms): 123 to 230 s each on 16 vCPUs (AMD EPYC, Intel Xeon).", "search for a cluster's structures at the lone adatom's depth, on the learned potential PET-OMat-S v1.0.0, 3 runs (90 atoms): 115 to 191 s each on 16 vCPUs (AMD EPYC).", "r²SCAN+rVV10 points of a first look at a cluster (first steps chosen on PET-MAD-S v1.6.0, corrected to them), in the DFT code, 4 runs (90 atoms): 25 to 34 s each on one H100.", "r²SCAN+rVV10 points of a first look at a cluster (first steps chosen on PET-OMat-S v1.0.0, corrected to them), in the DFT code, 4 runs (90 atoms): 22 to 24 s each on one H100.", "r²SCAN+rVV10 points that relax a cluster (first steps chosen on PET-MAD-S v1.6.0, corrected to them), in the DFT code (90 atoms): 25 s on one H100.", "r²SCAN+rVV10 points that relax a cluster (first steps chosen on PET-OMat-S v1.0.0, corrected to them), in the DFT code (90 atoms): 22 s on one H100.", "r²SCAN+rVV10 points that relax a cluster, with the search for lower states (first steps chosen on PET-MAD-S v1.6.0, corrected to them), in the DFT code (90 atoms): 35 s on one H100.", "PBEsol points that relax a cluster, with the search for lower states (first steps chosen on PET-MAD-S v1.6.0, corrected to them), in the DFT code (90 atoms): 31 s on one H100.", "rev-vdW-DF2 points that relax a cluster, with the search for lower states (first steps chosen on PET-MAD-S v1.6.0, corrected to them), in the DFT code (90 atoms): 53 s on one H100.", "HSE06+D3(BJ) single point of a cluster on its slab, with the search for lower states, in the DFT code (90 atoms): 44 s on one H100.", "r²SCAN+rVV10 single points of a cluster lifted off its slab, with the search for lower states, in the DFT code (2 atoms): 17 s on one H100.", "r²SCAN+rVV10 relaxation of a clean slab (88 atoms): 155 s on 16 vCPUs (Intel Xeon 6975P-C).", "test of whether clusters break a slab's bonds, on the learned potential PET-MAD-S v1.6.0 (92 atoms): 465 s on 4 vCPUs (AMD EPYC).", "test of whether clusters break a slab's bonds, on the learned potential PET-OMat-S v1.0.0 (92 atoms): 374 s on 4 vCPUs (AMD EPYC).", "drawing of a cluster's random starts, 5 runs (89 to 91 atoms): 2 to 4 s each on 4 vCPUs (AMD EPYC, Intel Xeon).", "r²SCAN+rVV10 points that relax a cluster, with the search for lower states (first steps chosen on PET-MAD-S v1.6.0, corrected to them), in the DFT code (89 atoms): 355 s on 16 vCPUs (AMD EPYC).", "PBEsol relaxation of a clean slab, 2 runs (88 atoms): 48 to 121 s each on 16 vCPUs (AMD EPYC 9755, Intel Xeon).", "PBEsol points that relax a cluster, with the search for lower states, in the DFT code (89 atoms): 113 s on 16 vCPUs (AMD EPYC).", "rev-vdW-DF2 relaxation of a clean slab, 2 runs (88 atoms): 74 to 239 s each on 16 vCPUs (AMD EPYC, AMD EPYC 9755).", "rev-vdW-DF2 points that relax a cluster, with the search for lower states, in the DFT code (89 atoms): 451 s on 16 vCPUs (Intel Xeon).", "HSE06+D3(BJ) single point of a cluster on its slab, with the search for lower states, in the DFT code (89 atoms): 298 s on 32 vCPUs (AMD EPYC).", "r²SCAN+rVV10 single point of a clean slab, with the search for lower states, in the DFT code (88 atoms): 118 s on 16 vCPUs (Intel Xeon).", "r²SCAN+rVV10 states of a free atom in the DFT code (1 atoms): 32 s on 8 vCPUs (AMD EPYC).", "r²SCAN+rVV10 relaxation of a bulk metal in the DFT code (1 atoms): 8 s on 8 vCPUs (AMD EPYC).", "r²SCAN+rVV10 single point of a clean slab, for its band edges, in the DFT code (88 atoms): 7 s on 32 vCPUs (AMD EPYC).", "PBEsol single point of a clean slab, with the search for lower states, in the DFT code (88 atoms): 71 s on 16 vCPUs (Intel Xeon).", "PBEsol states of a free atom in the DFT code (1 atoms): 14 s on 8 vCPUs (AMD EPYC).", "PBEsol relaxation of a bulk metal in the DFT code (1 atoms): 8 s on 8 vCPUs (AMD EPYC).", "rev-vdW-DF2 single point of a clean slab, with the search for lower states, in the DFT code (88 atoms): 260 s on 16 vCPUs (Intel Xeon).", "rev-vdW-DF2 states of a free atom in the DFT code (1 atoms): 27 s on 8 vCPUs (AMD EPYC).", "rev-vdW-DF2 relaxation of a bulk metal in the DFT code (1 atoms): 9 s on 8 vCPUs (AMD EPYC).", "HSE06+D3(BJ) single point of a clean slab, with the search for lower states, in the DFT code (88 atoms): 772 s on 32 vCPUs (AMD EPYC 9755).", "HSE06+D3(BJ) states of a free atom in the DFT code (1 atoms): 36 s on 8 vCPUs (AMD EPYC).", "HSE06+D3(BJ) single point of a clean slab, for its band edges, in the DFT code (88 atoms): 43 s on 32 vCPUs (AMD EPYC 9755)."]}